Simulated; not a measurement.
{"series": "Selective deposition: Rh(acac)₃ [tris(acetylacetonato)rhodium] on a layer of each inhibitor on bare Ru(0001)", "what_changes": "the inhibitor", "about": "These values are gathered from the members' own records, and the series may have further members that aren't given here. A pair of members is compared in the methods that have both. The methods disagree on it if two put it in opposite orders, each by more than any stated margin, and it's otherwise too close to tell if one is within that margin. Signs are counted likewise. A percentage is null where the mean size is within the margin. Agreement between methods doesn't show that they're right.", "quantities": [{"quantity": "the whole precursor's adsorption energy on the full layer, in eV", "methods_and_checks": ["Plane-wave PAW DFT on slabs in the DFT code. Learned potentials proposed the structures, r²SCAN+rVV10 converged them, and any other method is a single point on those. Energies have no zero-point terms. Each member has the fastest of its searched reactions, by transition-state theory at 250 °C and 10 Pa, so the sort can change along the series. A product can fall back until its by-product leaves, or until a further step uses it up, which is assumed to take a second. An H atom that splits off an arriving molecule on a metal is assumed not to return. The layer is one packing in a small periodic cell, on an ideal slab, and a missing molecule repeats in every cell. A real layer has a range of gaps, and boundaries and dirt, and can spread aside to make room. A co-reactant can also change it, as by hydrolysing a silane's remaining ligands. So these numbers don't say whether a real film grows. No barrier in a layer has been checked against a measurement. Forty cases on layers were searched again, from another seed and with twice the effort. In r²SCAN+rVV10, 76 bound states moved by 0.06 eV on average (5% of the binding), and three were lower by 0.2 to 0.9 eV. 126 reactions' tops moved by 0.15 eV (13% of their mean distance from the gas's level): 12 were lower by 0.2 to 1.3 eV, and 14 higher by 0.2 to 1.0. So the fastest rate at 250 °C moved over a hundredfold on 17 of 75 faces. Both searches share their potentials and their rules for sites, and can miss the same path. These are calculated steps on ideal slabs, and no forecast of whether or where a film grows, even where the methods agree. A rule that we built on such steps called 22 of 50 published cases of selective deposition rightly (44%), where always saying “no selectivity” gets 25."], "members": [{"member": "BuSH [butanethiol]", "r²SCAN+rVV10": -0.66, "rev-vdW-DF2": -0.54, "optB88-vdW": -0.86}, {"member": "SiMe₃(NMe₂) [(dimethylamino)trimethylsilane]", "r²SCAN+rVV10": -0.86, "rev-vdW-DF2": -0.75, "optB88-vdW": -1.12}, {"member": "aniline", "r²SCAN+rVV10": -1.03, "rev-vdW-DF2": -0.83, "optB88-vdW": -1.17}], "agreement": {"margin": 0.1, "all methods": {"on_each_member's_sign": {"agree": 3, "disagree": 0}, "on_each_pair's_order": {"agree": 2, "disagree": 0, "too_close_to_tell": 1}}, "rev-vdW-DF2 against r²SCAN+rVV10": {"on_each_member's_sign": {"agree": 3, "disagree": 0}, "on_each_pair's_order": {"agree": 2, "disagree": 0, "too_close_to_tell": 1}, "mean_difference": 0.143, "mean_absolute_difference_as_percent_of_the_mean_size": 16.9, "mean_absolute_difference_in_changes_between_members_as_percent_of_their_mean_size": 24.3}, "optB88-vdW against r²SCAN+rVV10": {"on_each_member's_sign": {"agree": 3, "disagree": 0}, "on_each_pair's_order": {"agree": 2, "disagree": 0, "too_close_to_tell": 1}, "mean_difference": -0.2, "mean_absolute_difference_as_percent_of_the_mean_size": 23.5, "mean_absolute_difference_in_changes_between_members_as_percent_of_their_mean_size": 32.4}}}, {"quantity": "the energy of the fastest reaction's top on the full layer, from the reactants, in eV", "methods_and_checks": ["Plane-wave PAW DFT on slabs in the DFT code. Learned potentials proposed the structures, r²SCAN+rVV10 converged them, and any other method is a single point on those. Energies have no zero-point terms. Each member has the fastest of its searched reactions, by transition-state theory at 250 °C and 10 Pa, so the sort can change along the series. A product can fall back until its by-product leaves, or until a further step uses it up, which is assumed to take a second. An H atom that splits off an arriving molecule on a metal is assumed not to return. The layer is one packing in a small periodic cell, on an ideal slab, and a missing molecule repeats in every cell. A real layer has a range of gaps, and boundaries and dirt, and can spread aside to make room. A co-reactant can also change it, as by hydrolysing a silane's remaining ligands. So these numbers don't say whether a real film grows. No barrier in a layer has been checked against a measurement. Forty cases on layers were searched again, from another seed and with twice the effort. In r²SCAN+rVV10, 76 bound states moved by 0.06 eV on average (5% of the binding), and three were lower by 0.2 to 0.9 eV. 126 reactions' tops moved by 0.15 eV (13% of their mean distance from the gas's level): 12 were lower by 0.2 to 1.3 eV, and 14 higher by 0.2 to 1.0. So the fastest rate at 250 °C moved over a hundredfold on 17 of 75 faces. Both searches share their potentials and their rules for sites, and can miss the same path. These are calculated steps on ideal slabs, and no forecast of whether or where a film grows, even where the methods agree. A rule that we built on such steps called 22 of 50 published cases of selective deposition rightly (44%), where always saying “no selectivity” gets 25."], "members": [{"member": "BuSH [butanethiol]", "note": "Rh(acac)₃ → C₁₅H₂₀O₆Rh* + H*, by C–H scission. Its top is a constrained structure, and no saddle.", "r²SCAN+rVV10": 4.15, "rev-vdW-DF2": 4.44, "optB88-vdW": 3.76}, {"member": "aniline", "note": "Rh(acac)₃ → C₁₅H₂₀O₆Rh* + H*, by C–H scission.", "r²SCAN+rVV10": -0.44, "rev-vdW-DF2": -0.04, "optB88-vdW": -0.19}], "agreement": {"margin": 0.1, "all methods": {"on_each_member's_sign": {"agree": 1, "disagree": 0, "too_close_to_tell": 1}, "on_each_pair's_order": {"agree": 1, "disagree": 0}}, "rev-vdW-DF2 against r²SCAN+rVV10": {"on_each_member's_sign": {"agree": 1, "disagree": 0, "too_close_to_tell": 1}, "on_each_pair's_order": {"agree": 1, "disagree": 0}, "mean_difference": 0.345, "mean_absolute_difference_as_percent_of_the_mean_size": 15.0, "mean_absolute_difference_in_changes_between_members_as_percent_of_their_mean_size": 2.4}, "optB88-vdW against r²SCAN+rVV10": {"on_each_member's_sign": {"agree": 2, "disagree": 0}, "on_each_pair's_order": {"agree": 1, "disagree": 0}, "mean_difference": -0.07, "mean_absolute_difference_as_percent_of_the_mean_size": 13.9, "mean_absolute_difference_in_changes_between_members_as_percent_of_their_mean_size": 13.9}}}, {"quantity": "the whole precursor's adsorption energy on the layer with one molecule missing, in eV", "methods_and_checks": ["Plane-wave PAW DFT on slabs in the DFT code. Learned potentials proposed the structures, r²SCAN+rVV10 converged them, and any other method is a single point on those. Energies have no zero-point terms. Each member has the fastest of its searched reactions, by transition-state theory at 250 °C and 10 Pa, so the sort can change along the series. A product can fall back until its by-product leaves, or until a further step uses it up, which is assumed to take a second. An H atom that splits off an arriving molecule on a metal is assumed not to return. The layer is one packing in a small periodic cell, on an ideal slab, and a missing molecule repeats in every cell. A real layer has a range of gaps, and boundaries and dirt, and can spread aside to make room. A co-reactant can also change it, as by hydrolysing a silane's remaining ligands. So these numbers don't say whether a real film grows. No barrier in a layer has been checked against a measurement. Forty cases on layers were searched again, from another seed and with twice the effort. In r²SCAN+rVV10, 76 bound states moved by 0.06 eV on average (5% of the binding), and three were lower by 0.2 to 0.9 eV. 126 reactions' tops moved by 0.15 eV (13% of their mean distance from the gas's level): 12 were lower by 0.2 to 1.3 eV, and 14 higher by 0.2 to 1.0. So the fastest rate at 250 °C moved over a hundredfold on 17 of 75 faces. Both searches share their potentials and their rules for sites, and can miss the same path. These are calculated steps on ideal slabs, and no forecast of whether or where a film grows, even where the methods agree. A rule that we built on such steps called 22 of 50 published cases of selective deposition rightly (44%), where always saying “no selectivity” gets 25."], "members": [{"member": "BuSH [butanethiol]", "r²SCAN+rVV10": -0.87, "rev-vdW-DF2": -0.69, "optB88-vdW": -1.18}, {"member": "SiMe₃(NMe₂) [(dimethylamino)trimethylsilane]", "r²SCAN+rVV10": -2.1, "rev-vdW-DF2": -1.41, "optB88-vdW": -1.63}, {"member": "aniline", "r²SCAN+rVV10": -1.89, "rev-vdW-DF2": -1.26, "optB88-vdW": -1.46}], "agreement": {"margin": 0.1, "all methods": {"on_each_member's_sign": {"agree": 3, "disagree": 0}, "on_each_pair's_order": {"agree": 3, "disagree": 0}}, "rev-vdW-DF2 against r²SCAN+rVV10": {"on_each_member's_sign": {"agree": 3, "disagree": 0}, "on_each_pair's_order": {"agree": 3, "disagree": 0}, "mean_difference": 0.5, "mean_absolute_difference_as_percent_of_the_mean_size": 30.9, "mean_absolute_difference_in_changes_between_members_as_percent_of_their_mean_size": 41.5}, "optB88-vdW against r²SCAN+rVV10": {"on_each_member's_sign": {"agree": 3, "disagree": 0}, "on_each_pair's_order": {"agree": 3, "disagree": 0}, "mean_difference": 0.197, "mean_absolute_difference_as_percent_of_the_mean_size": 24.9, "mean_absolute_difference_in_changes_between_members_as_percent_of_their_mean_size": 63.4}}}, {"quantity": "the energy of the fastest reaction's top on the layer with one molecule missing, from the reactants, in eV", "methods_and_checks": ["Plane-wave PAW DFT on slabs in the DFT code. Learned potentials proposed the structures, r²SCAN+rVV10 converged them, and any other method is a single point on those. Energies have no zero-point terms. Each member has the fastest of its searched reactions, by transition-state theory at 250 °C and 10 Pa, so the sort can change along the series. A product can fall back until its by-product leaves, or until a further step uses it up, which is assumed to take a second. An H atom that splits off an arriving molecule on a metal is assumed not to return. The layer is one packing in a small periodic cell, on an ideal slab, and a missing molecule repeats in every cell. A real layer has a range of gaps, and boundaries and dirt, and can spread aside to make room. A co-reactant can also change it, as by hydrolysing a silane's remaining ligands. So these numbers don't say whether a real film grows. No barrier in a layer has been checked against a measurement. Forty cases on layers were searched again, from another seed and with twice the effort. In r²SCAN+rVV10, 76 bound states moved by 0.06 eV on average (5% of the binding), and three were lower by 0.2 to 0.9 eV. 126 reactions' tops moved by 0.15 eV (13% of their mean distance from the gas's level): 12 were lower by 0.2 to 1.3 eV, and 14 higher by 0.2 to 1.0. So the fastest rate at 250 °C moved over a hundredfold on 17 of 75 faces. Both searches share their potentials and their rules for sites, and can miss the same path. These are calculated steps on ideal slabs, and no forecast of whether or where a film grows, even where the methods agree. A rule that we built on such steps called 22 of 50 published cases of selective deposition rightly (44%), where always saying “no selectivity” gets 25."], "members": [{"member": "BuSH [butanethiol]", "note": "Rh(acac)₃ → C₁₅H₂₀O₆Rh* + H*, by C–H scission.", "r²SCAN+rVV10": 1.44, "rev-vdW-DF2": 1.87, "optB88-vdW": 1.38}, {"member": "SiMe₃(NMe₂) [(dimethylamino)trimethylsilane]", "note": "Rh(acac)₃ → C₁₅H₂₀O₆Rh* + H*, by C–H scission.", "r²SCAN+rVV10": -1.87, "rev-vdW-DF2": -1.18, "optB88-vdW": -1.36}, {"member": "aniline", "note": "Rh(acac)₃ → C₁₅H₂₀O₆Rh* + H*, by C–H scission.", "r²SCAN+rVV10": -1.62, "rev-vdW-DF2": -0.99, "optB88-vdW": -1.08}], "agreement": {"margin": 0.1, "all methods": {"on_each_member's_sign": {"agree": 3, "disagree": 0}, "on_each_pair's_order": {"agree": 3, "disagree": 0}}, "rev-vdW-DF2 against r²SCAN+rVV10": {"on_each_member's_sign": {"agree": 3, "disagree": 0}, "on_each_pair's_order": {"agree": 3, "disagree": 0}, "mean_difference": 0.583, "mean_absolute_difference_as_percent_of_the_mean_size": 35.5, "mean_absolute_difference_in_changes_between_members_as_percent_of_their_mean_size": 7.9}, "optB88-vdW against r²SCAN+rVV10": {"on_each_member's_sign": {"agree": 3, "disagree": 0}, "on_each_pair's_order": {"agree": 3, "disagree": 0}, "mean_difference": 0.33, "mean_absolute_difference_as_percent_of_the_mean_size": 22.5, "mean_absolute_difference_in_changes_between_members_as_percent_of_their_mean_size": 18.1}}}]}